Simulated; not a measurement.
{"solid": "WI2", "about": "A crystal that was tested as a rival to conductors in their atomic layer deposition. It may be unstable, or no solid at these temperatures. It was relaxed from a database's structure, with no shaking. No other forms were searched, so this needn't be the lowest or the usual one.", "method": "Plane-wave PAW DFT, with no Hubbard U or spin–orbit coupling. rev-vdW-DF2 made the structures, and the other functionals are single points on those. Each energy had a search for lower electronic states, and is extrapolated to no smearing. optB88-vdW is close kin to rev-vdW-DF2, so their agreement shows little, and RPBE has no dispersion, which leaves layered and molecular crystals strained or unbound. Every functional's thermal terms come from rev-vdW-DF2's harmonic phonons (by phonopy), at a fixed volume, with no electronic, magnetic or configurational entropy. Melting, sublimation and other changes of phase are ignored.", "lab_check": "This sort of solid hasn't been checked against measurements here.", "formation_in_eV_an_atom": {"from": "solid W and I₂ as an ideal gas at 1 bar", "static_energy": {"rev-vdW-DF2": -0.429, "r²SCAN+rVV10": -0.49, "optB88-vdW": -0.486, "RPBE": -0.194}, "agreement_on_that": "The methods agree on the sign, and range over 0.30 eV an atom, or 74% of their mean.", "enthalpy_at_298_K": {"rev-vdW-DF2": -0.415, "r²SCAN+rVV10": -0.476, "optB88-vdW": -0.472, "RPBE": -0.181}, "free_energy_at_200_°C": {"rev-vdW-DF2": -0.151, "r²SCAN+rVV10": -0.212, "optB88-vdW": -0.208, "RPBE": 0.083}, "free_energy_at_300_°C": {"rev-vdW-DF2": -0.098, "r²SCAN+rVV10": -0.158, "optB88-vdW": -0.154, "RPBE": 0.137}, "free_energy_at_400_°C": {"rev-vdW-DF2": -0.044, "r²SCAN+rVV10": -0.105, "optB88-vdW": -0.101, "RPBE": 0.19}}, "in_rev-vdW-DF2": {"space_group": "Cmce (64)", "volume_in_Å³_an_atom": 35.83, "shortest_distances_in_Å": {"I–W": 2.814, "W–W": 2.665}, "structure": {"cell": {"a_Å": 10.225, "b_Å": 10.225, "c_Å": 12.68, "alpha": 90.0, "beta": 90.0, "gamma": 76.652}, "fractional_positions": "W 0.1172 0.1172 0.0000; W 0.8828 0.8828 0.0000; W 0.3828 0.3828 0.5000; W 0.6172 0.6172 0.5000; W 0.5662 0.4338 0.3666; W 0.4338 0.5662 0.6334; W 0.9338 0.0662 0.8666; W 0.0662 0.9338 0.1334; W 0.8664 0.1336 0.0660; W 0.1336 0.8664 0.9340; W 0.6336 0.3664 0.5660; W 0.3664 0.6336 0.4340; I 0.2934 0.2934 0.0000; I 0.7066 0.7066 0.0000; I 0.2066 0.2066 0.5000; I 0.7934 0.7934 0.5000; I 0.0516 0.1952 0.2112; I 0.9484 0.8048 0.7888; I 0.4484 0.3048 0.7112; I 0.3048 0.4484 0.2888; I 0.5516 0.6952 0.2888; I 0.6952 0.5516 0.7112; I 0.1952 0.0516 0.7888; I 0.8048 0.9484 0.2112; I 0.6530 0.3470 0.1529; I 0.3470 0.6530 0.8471; I 0.8470 0.1530 0.6529; I 0.1530 0.8470 0.3471; I 0.0870 0.6651 0.0717; I 0.9130 0.3349 0.9283; I 0.4130 0.8349 0.5717; I 0.8349 0.4130 0.4283; I 0.5870 0.1651 0.4283; I 0.1651 0.5870 0.5717; I 0.6651 0.0870 0.9283; I 0.3349 0.9130 0.0717"}, "phonons": {"atoms_in_the_supercell": 36, "highest_in_cm⁻¹_with_no_LO–TO_splitting": 232, "zero_point_energy_in_eV_an_atom": 0.022, "entropy_at_298_K_in_J/K_a_mole_of_formula_units": 131.4}}, "Kohn–Sham_gap_in_eV_on_the_k-mesh,_which_can_miss_the_band_edges_or_a_crossing": {"rev-vdW-DF2": 1.97, "r²SCAN+rVV10": 2.28, "optB88-vdW": 1.98, "RPBE": 2.03}, "run_times": ["rev-vdW-DF2 relaxation of a crystal (36 atoms): 26 s on 16 vCPUs (AMD EPYC).", "rev-vdW-DF2 single point, with a search for lower electronic states (36 atoms): 30 s on 16 vCPUs (AMD EPYC).", "r²SCAN+rVV10 single point, with a search for lower electronic states (36 atoms): 109 s on 16 vCPUs (AMD EPYC).", "optB88-vdW single point, with a search for lower electronic states (36 atoms): 27 s on 16 vCPUs (AMD EPYC).", "RPBE single point, with a search for lower electronic states (36 atoms): 23 s on 16 vCPUs (AMD EPYC).", "rev-vdW-DF2 forces for phonopy's finite displacements, in the DFT code (36 atoms): 126 s on 16 vCPUs (AMD EPYC)."]}